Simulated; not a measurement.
{"material": "P-31m BaSb₂O₆(10-12) on Cmc2₁ SrBi₂Ta₂O₉(100)", "family": "junctions of semiconductors and insulators", "design": {"substrate": "SrBi2Ta2O9", "film": "BaSb2O6", "fit": 1}, "method": "One abrupt interface between two stoichiometric slabs in vacuum, at 0 K, with the film strained to the substrate. Indices are on the axes of each space group's standard setting. Each crystal was relaxed beforehand in r²SCAN+rVV10 in VASP. The learned potential PET-MAD ranked its faces and endings, and with D3 chose the arrangement, and but for magnetic metals and some other magnets set the film's thinning and inner displacements and each slab's far face, which DFT holds as they are. r²SCAN+rVV10 in our DFT code (PAW, 480 eV, dipole correction) relaxed up to 6 Å on each side of the interface, and the same atoms of each slab alone, for up to three pairs of endings. The values are those of the pair with the highest work of separation less the cost of its two cuts, which is the potential's less what the bare slabs gain in DFT. Band edges are those of the unstrained bulk crystals in HSE06, plus any spin–orbit shift from r²SCAN in VASP, lined up by the atoms' potentials in each slab's middle, and followed to the interface along any field there.", "check_against_measurements": {"summary": "The valence offsets were compared with published measurements on 103 pairs, whatever face was measured, and the conduction offsets on 40, many of them derived from measured gaps. They were 0.91 and 0.93 eV off (root mean square). Half of the valence offsets were within 0.38 eV, but 19 missed by over 1 eV, and the worst by 3.9 eV. Sorted afterwards, those with a face that is said to be made neutral by a partly filled plane, or with a warning of a field, did no better than predicting no change, and those with a gap of over 6 eV were about 1.2 eV off. The work and the dipole are unchecked. About a fifth of the library was added after this comparison: most of its magnets, ordered alloys and semimetals, every crystal of over 24 atoms, and those with Pr, Nd or a noble gas.", "properties": {"valence offset": {"bar": "missed, with a mean error in a change of 0.92 eV, against a bar of 0.35 and 1.76 for predicting no change", "least_change_taken_as_resolved": "0.95 eV"}, "conduction offset": {"bar": "missed, with a mean error in a change of 0.70 eV, against a bar of 0.35 and 1.42 for predicting no change", "least_change_taken_as_resolved": "0.95 eV"}}}, "known_limit": "Our DFT code often warns that a k-mesh, which is shifted off Γ, lacks the crystal's symmetry. For 107 bulk crystals with that warning, the HSE06 gaps were within 0.1 eV of VASP's. Its effect on the slabs is untested.", "warnings": ["Only those faces of SrBi₂Ta₂O₉ that have small cells were tried, so it may have one of lower energy.", "Nothing tests how far the two crystals would react in time, or whether this interface could be grown. Other faces, endings or oxygen contents can give very different values."], "caution": "Some of these results are doubtful; see the notes after them.", "substrate": {"formula": "SrBi2Ta2O9", "space_group": "Cmc2_1", "lattice_lengths_A": [24.755, 5.533, 5.518], "face": "(100)", "cells_in_the_ending": 1, "outer_planes_before_relaxing": "O₂, Bi₂ at 1.3 Å, O₂ at 2.3 Å (the cut goes through a plane of O₄, and leaves it partly filled, with O₂)", "on_the_relaxed_bare_face": "each element's outermost atom lies at a depth of 0.0 Å for Bi, 0.6 Å for O, 4.9 Å for Ta and 7.1 Å for Sr", "hse06_gap_eV": 3.74, "r2scan_rvv10_gap_without_spin_orbit_coupling_eV": 2.9, "spin_orbit_coupling_included": true, "bare_ionisation_energy_eV": 5.98, "bare_electron_affinity_eV": 2.24}, "film": {"formula": "BaSb2O6", "space_group": "P-31m", "lattice_lengths_A": [5.313, 5.313, 5.758], "face": "(10-12)", "cells_in_the_ending": 1, "outer_planes_before_relaxing": "SbO, O at 0.4 Å, BaO₂ at 1.0 Å, SbO at 1.6 Å", "on_the_relaxed_bare_face": "each element's outermost atom lies at a depth of 0.0 Å for O, 0.7 Å for Sb and 1.1 Å for Ba", "note": "The lattice lengths are the unstrained crystal's, and the bare levels the strained film's.", "hse06_gap_eV": 4.87, "r2scan_rvv10_gap_without_spin_orbit_coupling_eV": 3.77, "spin_orbit_coupling_included": true, "bare_ionisation_energy_eV": 8.52, "bare_electron_affinity_eV": 3.66}, "fit": "1 cell of BaSb₂O₆(10-12) on 2 of SrBi₂Ta₂O₉(100), with [1-210] along [001], in 61.1 Å² and 184 atoms; the film is strained by +3.9% and +1.9% in the plane and −2.6% along its normal", "values": {"valence_offset_eV": -0.44, "conduction_offset_eV": 0.69, "work_of_separation_J_per_m2": 1.25, "shortest_distance_across_A": 2.02, "interface_dipole_eV": 2.1, "alignment": "straddling (type I), with the lower conduction edge in SrBi₂Ta₂O₉ and the higher valence edge in SrBi₂Ta₂O₉"}, "standard_errors": {}, "definitions": {"valence_offset_eV": "The film's valence edge less the substrate's.", "conduction_offset_eV": "The film's conduction edge less the substrate's.", "work_of_separation_J_per_m2": "The energy to part the interface into two relaxed slabs, with the film still strained.", "shortest_distance_across_A": "The shortest distance between an atom of the substrate and one of the film.", "interface_dipole_eV": "How far joining raises the film's levels against the substrate's, from where a common vacuum level puts them."}, "search": ["the learned potential PET-MAD, with D3's dispersion, relaxed 32 placings, and has a work of separation of 1.28 J/m² for this one", "SrBi₂Ta₂O₉ ends, before relaxing and in one cell of its face, in O₂, Bi₂ at 1.3 Å, O₂ at 2.3 Å (the cut goes through a plane of O₄, and leaves it partly filled, with O₂)", "BaSb₂O₆ ends, before relaxing and in one cell of its face, in SbO, O at 0.4 Å, BaO₂ at 1.0 Å, SbO at 1.6 Å"], "other_endings": [], "bonding": "shortest distance across 2.02 Å (Sb–O, the film's atom first); contacts within 1.17 times their covalent radii and 0.7 Å of both atoms' shortest: Sb–O 3.3 per nm² at 2.02–2.05 Å, O–Bi 3.3 per nm² at 2.14–2.22 Å, Ba–O 3.3 per nm² at 2.61–2.87 Å", "structure": {"cell_A": [[5.518, 0.0, 0.0], [0.0, 11.066, 0.0], [0.0, 0.0, 60.48]], "symbols": "O O Bi Bi O O Ta Ta O O O O Sr Sr O O O O O O Ta Ta O O Bi Bi O O O O Bi Bi O O Ta Ta O O O O Sr Sr O O O O Ta Ta O O O O Bi Bi O O O O Bi Bi O O Ta Ta O O O O Sr Sr O O O O O O Ta Ta O O Bi Bi O O O O Bi Bi O O Ta Ta O O O O Sr Sr O O O O Ta Ta O O O O Bi Bi O O O Sb O O Ba O O Sb O O Sb O O Ba O O Sb O O Sb O O Ba O O Sb O O Sb O O Ba O O Sb O O Sb O O Ba O O Sb O O Sb O O Ba O O Sb O O Sb O O Ba O O Sb O O Sb O O Ba O O Sb O", "substrate_atoms": 112, "positions_from_the_learned_potential_A": [[1.39, 0.34, 7.88], [4.15, 5.21, 7.88], [5.3, 0.95, 8.98], [2.54, 4.6, 8.97], [2.87, 0.78, 10.29], [0.11, 4.76, 10.29], [2.83, 1.35, 12.09], [0.07, 4.18, 12.09], [4.29, 2.71, 12.02], [1.53, 2.82, 12.03], [1.44, 0.04, 12.55], [4.2, 5.49, 12.55], [2.79, 4.14, 14.16], [0.03, 1.39, 14.16], [0.13, 3.92, 14.16], [2.89, 1.61, 14.16], [4.17, 5.45, 15.88], [1.41, 0.08, 15.88], [1.6, 2.88, 16.26], [4.36, 2.65, 16.26], [0.07, 4.16, 16.26], [2.83, 1.37, 16.26], [0.15, 4.5, 18.11], [2.91, 1.03, 18.11], [2.55, 4.32, 19.11], [5.3, 1.22, 19.11], [1.3, 2.82, 20.32], [4.06, 2.71, 20.32], [4.06, 5.48, 20.38], [1.3, 0.05, 20.38], [5.3, 3.98, 21.6], [2.55, 1.55, 21.6], [2.91, 3.8, 22.59], [0.15, 1.73, 22.59], [2.83, 4.14, 24.44], [0.07, 1.39, 24.44], [4.36, 5.42, 24.44], [1.6, 0.12, 24.44], [1.41, 2.85, 24.83], [4.17, 2.68, 24.83], [2.79, 1.37, 26.54], [0.03, 4.16, 26.54], [0.13, 1.16, 26.54], [2.89, 4.38, 26.54], [4.21, 2.74, 28.18], [1.44, 2.79, 28.15], [0.07, 1.39, 28.6], [2.82, 4.12, 28.57], [1.52, 0.06, 28.69], [4.28, 5.46, 28.67], [0.08, 1.99, 30.45], [2.8, 3.54, 30.41], [2.39, 2.01, 31.89], [5.18, 3.91, 31.34], [3.96, 3.06, 32.78], [1.14, 3.36, 32.78], [1.39, 5.88, 7.88], [4.15, 10.75, 7.88], [5.3, 6.48, 8.98], [2.54, 10.13, 8.97], [2.87, 6.31, 10.29], [0.11, 10.29, 10.29], [2.83, 6.89, 12.09], [0.07, 9.71, 12.09], [4.29, 8.24, 12.02], [1.53, 8.35, 12.03], [1.44, 5.57, 12.55], [4.2, 11.02, 12.55], [2.79, 9.67, 14.16], [0.03, 6.92, 14.16], [0.13, 9.46, 14.16], [2.89, 7.14, 14.16], [4.17, 10.98, 15.88], [1.41, 5.62, 15.88], [1.6, 8.42, 16.26], [4.36, 8.18, 16.26], [0.07, 9.69, 16.26], [2.83, 6.91, 16.26], [0.15, 10.03, 18.11], [2.91, 6.57, 18.11], [2.55, 9.85, 19.11], [5.3, 6.75, 19.11], [1.3, 8.35, 20.32], [4.06, 8.25, 20.32], [4.06, 11.01, 20.38], [1.3, 5.59, 20.38], [5.3, 9.52, 21.6], [2.55, 7.08, 21.6], [2.91, 9.33, 22.59], [0.15, 7.27, 22.59], [2.83, 9.67, 24.44], [0.07, 6.93, 24.44], [4.36, 10.95, 24.44], [1.6, 5.65, 24.44], [1.41, 8.38, 24.83], [4.17, 8.22, 24.83], [2.79, 6.91, 26.54], [0.03, 9.69, 26.54], [0.13, 6.69, 26.54], [2.89, 9.91, 26.54], [4.21, 8.26, 28.22], [1.45, 8.34, 28.22], [0.08, 6.94, 28.64], [2.83, 9.65, 28.69], [1.5, 5.54, 28.63], [4.29, 11.04, 28.62], [0.16, 7.34, 30.45], [3.01, 9.35, 30.5], [1.99, 6.33, 33.13], [4.98, 9.02, 31.62], [3.97, 7.4, 32.54], [0.89, 8.14, 33.26], [2.55, 3.15, 52.51], [2.01, 4.93, 51.92], [0.86, 6.21, 52.6], [0.3, 1.36, 51.76], [1.85, 8.51, 51.47], [3.36, 6.03, 51.25], [3.02, 0.36, 51.2], [1.95, 2.03, 50.89], [1.28, 3.94, 50.41], [5.36, 9.9, 50.32], [4.73, 0.78, 50.2], [3.63, 2.44, 49.83], [3.1, 8.47, 49.3], [4.63, 4.94, 49.24], [0.89, 1.45, 49.28], [0.38, 7.57, 48.82], [4.8, 9.25, 48.5], [4.14, 0.05, 48.41], [2.65, 6.06, 47.84], [2.03, 7.96, 47.69], [0.96, 9.65, 47.43], [0.36, 4.5, 46.93], [2.04, 1.09, 46.9], [3.71, 8.75, 46.88], [3.11, 3.6, 46.39], [2.04, 5.29, 46.11], [1.42, 7.2, 45.95], [5.41, 2.07, 45.48], [4.79, 3.98, 45.32], [3.72, 5.67, 45.05], [3.12, 0.52, 44.55], [4.79, 8.18, 44.53], [0.95, 4.77, 44.5], [0.35, 10.69, 44.01], [4.8, 1.31, 43.73], [4.18, 3.22, 43.58], [2.65, 9.16, 43.1], [2.03, 0.01, 42.95], [0.96, 1.7, 42.67], [0.36, 7.61, 42.18], [2.04, 4.21, 42.15], [3.71, 0.8, 42.12], [3.11, 6.71, 41.63], [2.04, 8.4, 41.35], [1.42, 10.31, 41.2], [5.41, 5.18, 40.72], [4.79, 7.1, 40.57], [3.72, 8.79, 40.29], [3.12, 3.63, 39.8], [4.79, 0.23, 39.77], [0.95, 7.89, 39.74], [0.36, 2.75, 39.24], [4.81, 4.43, 38.97], [4.17, 6.34, 38.82], [2.68, 1.24, 38.32], [2.05, 3.14, 38.19], [0.96, 4.82, 37.89], [0.41, 10.81, 37.4], [2.09, 7.38, 37.38], [3.72, 3.95, 37.37], [3.17, 9.9, 36.84], [2.09, 0.5, 36.54], [1.51, 2.43, 36.41], [5.38, 8.36, 36.09], [4.85, 10.33, 35.78], [3.78, 0.94, 35.53], [3.1, 6.71, 34.93], [4.99, 3.38, 35.16], [0.98, 0.06, 34.94], [0.27, 5.89, 34.49], [4.79, 7.57, 34.38], [4.23, 9.5, 34.08]], "relaxed_positions_A": [[1.39, 0.34, 7.88], [4.15, 5.21, 7.88], [5.3, 0.95, 8.98], [2.54, 4.6, 8.97], [2.87, 0.78, 10.29], [0.11, 4.76, 10.29], [2.83, 1.35, 12.09], [0.07, 4.18, 12.09], [4.29, 2.71, 12.02], [1.53, 2.82, 12.03], [1.44, 0.04, 12.55], [4.2, 5.49, 12.55], [2.79, 4.14, 14.16], [0.03, 1.39, 14.16], [0.13, 3.92, 14.16], [2.89, 1.61, 14.16], [4.17, 5.45, 15.88], [1.41, 0.08, 15.88], [1.6, 2.88, 16.26], [4.36, 2.65, 16.26], [0.07, 4.16, 16.26], [2.83, 1.37, 16.26], [0.15, 4.5, 18.11], [2.91, 1.03, 18.11], [2.55, 4.32, 19.11], [5.3, 1.22, 19.11], [1.3, 2.82, 20.32], [4.06, 2.71, 20.32], [4.06, 5.48, 20.38], [1.3, 0.05, 20.38], [5.3, 3.98, 21.6], [2.55, 1.55, 21.6], [2.91, 3.8, 22.59], [0.15, 1.73, 22.59], [2.83, 4.14, 24.44], [0.07, 1.39, 24.44], [4.36, 5.42, 24.44], [1.6, 0.12, 24.44], [1.41, 2.85, 24.83], [4.17, 2.68, 24.83], [2.79, 1.37, 26.54], [0.03, 4.16, 26.54], [0.13, 1.16, 26.54], [2.89, 4.38, 26.54], [4.21, 2.73, 28.18], [1.44, 2.8, 28.15], [0.07, 1.39, 28.6], [2.82, 4.13, 28.57], [1.53, 0.07, 28.7], [4.29, 5.45, 28.67], [0.09, 2.0, 30.46], [2.82, 3.55, 30.41], [2.36, 2.02, 31.9], [5.14, 3.92, 31.34], [3.93, 3.06, 32.8], [1.11, 3.38, 32.79], [1.39, 5.88, 7.88], [4.15, 10.75, 7.88], [5.3, 6.48, 8.98], [2.54, 10.13, 8.97], [2.87, 6.31, 10.29], [0.11, 10.29, 10.29], [2.83, 6.89, 12.09], [0.07, 9.71, 12.09], [4.29, 8.24, 12.02], [1.53, 8.35, 12.03], [1.44, 5.57, 12.55], [4.2, 11.02, 12.55], [2.79, 9.67, 14.16], [0.03, 6.92, 14.16], [0.13, 9.46, 14.16], [2.89, 7.14, 14.16], [4.17, 10.98, 15.88], [1.41, 5.62, 15.88], [1.6, 8.42, 16.26], [4.36, 8.18, 16.26], [0.07, 9.69, 16.26], [2.83, 6.91, 16.26], [0.15, 10.03, 18.11], [2.91, 6.57, 18.11], [2.55, 9.85, 19.11], [5.3, 6.75, 19.11], [1.3, 8.35, 20.32], [4.06, 8.25, 20.32], [4.06, 11.01, 20.38], [1.3, 5.59, 20.38], [5.3, 9.52, 21.6], [2.55, 7.08, 21.6], [2.91, 9.33, 22.59], [0.15, 7.27, 22.59], [2.83, 9.67, 24.44], [0.07, 6.93, 24.44], [4.36, 10.95, 24.44], [1.6, 5.65, 24.44], [1.41, 8.38, 24.83], [4.17, 8.22, 24.83], [2.79, 6.91, 26.54], [0.03, 9.69, 26.54], [0.13, 6.69, 26.54], [2.89, 9.91, 26.54], [4.2, 8.25, 28.22], [1.45, 8.35, 28.23], [0.08, 6.94, 28.64], [2.83, 9.65, 28.69], [1.51, 5.55, 28.62], [4.31, 11.03, 28.62], [0.16, 7.34, 30.45], [3.03, 9.33, 30.49], [1.99, 6.32, 33.16], [4.97, 9.0, 31.62], [3.98, 7.38, 32.56], [0.9, 8.12, 33.27], [2.54, 3.12, 52.5], [2.01, 4.9, 51.91], [0.85, 6.18, 52.59], [0.29, 1.33, 51.75], [1.85, 8.49, 51.46], [3.35, 6.01, 51.24], [3.02, 0.33, 51.19], [1.94, 2.01, 50.88], [1.28, 3.91, 50.39], [5.36, 9.88, 50.31], [4.72, 0.75, 50.19], [3.63, 2.41, 49.82], [3.1, 8.44, 49.29], [4.63, 4.92, 49.23], [0.89, 1.42, 49.27], [0.38, 7.55, 48.81], [4.79, 9.22, 48.49], [4.13, 0.02, 48.39], [2.64, 6.03, 47.83], [2.02, 7.94, 47.67], [0.96, 9.62, 47.41], [0.36, 4.47, 46.92], [2.03, 1.07, 46.89], [3.7, 8.72, 46.87], [3.11, 3.57, 46.37], [2.04, 5.26, 46.09], [1.41, 7.17, 45.94], [5.41, 2.04, 45.47], [4.79, 3.96, 45.31], [3.72, 5.65, 45.04], [3.12, 0.5, 44.54], [4.79, 8.16, 44.51], [0.94, 4.75, 44.49], [0.35, 10.66, 44.0], [4.79, 1.28, 43.72], [4.17, 3.2, 43.56], [2.65, 9.13, 43.09], [2.03, -0.02, 42.93], [0.96, 1.67, 42.66], [0.36, 7.59, 42.16], [2.03, 4.18, 42.14], [3.7, 0.77, 42.11], [3.11, 6.68, 41.62], [2.04, 8.37, 41.34], [1.41, 10.29, 41.19], [5.41, 5.16, 40.71], [4.79, 7.07, 40.56], [3.72, 8.76, 40.28], [3.12, 3.61, 39.79], [4.79, 0.2, 39.76], [0.94, 7.86, 39.73], [0.35, 2.73, 39.23], [4.8, 4.41, 38.96], [4.18, 6.32, 38.81], [2.67, 1.23, 38.32], [2.04, 3.12, 38.19], [0.95, 4.8, 37.88], [0.42, 10.8, 37.41], [2.1, 7.37, 37.37], [3.71, 3.94, 37.36], [3.17, 9.9, 36.85], [2.09, 0.48, 36.54], [1.52, 2.41, 36.4], [5.38, 8.36, 36.1], [4.86, 10.32, 35.79], [3.79, 0.93, 35.54], [3.11, 6.71, 34.95], [5.0, 3.37, 35.16], [0.98, 0.04, 34.95], [0.27, 5.88, 34.5], [4.8, 7.56, 34.4], [4.24, 9.49, 34.1]], "largest_force_eV_per_A": 0.052}, "notes_on_the_results": {"warnings": ["SrBi₂Ta₂O₉'s bare levels, and so the dipole, are those of its partly filled plane, and may be far from a real surface's. So may the line-up, where the crystals hardly bond.", "The joined cell has rearranged, moving an atom of Bi in SrBi₂Ta₂O₉ by 1.9 Å, and another search could end elsewhere.", "Alone, the slab of SrBi₂Ta₂O₉ has rearranged, moving an atom of Bi by 2.8 Å. Its bare levels are that slab's, and the work is measured against it."]}, "run_times": ["structure search with the learned potential PET-MAD and D3 (184 atoms): 817 s on 16 vCPUs (AMD EPYC).", "r²SCAN+rVV10 potentials and edges of a bulk crystal in our DFT code, 2 runs (9 to 28 atoms): 5 to 16 s each on 16 vCPUs (AMD EPYC).", "HSE06 band edges of a bulk crystal in our DFT code (28 atoms): 33 s on 60 vCPUs (AMD EPYC).", "HSE06 band edges of a bulk crystal in our DFT code (9 atoms): 8 s on 16 vCPUs (AMD EPYC).", "r²SCAN+rVV10 relaxation of a slab in our DFT code, 3 runs (72 to 184 atoms): 91 to 1,300 s each on 16 vCPUs (Intel Xeon).", "r²SCAN+rVV10 single point of a slab in our DFT code, 3 runs (72 to 184 atoms): 39 to 250 s each on 16 vCPUs (Intel Xeon)."]}